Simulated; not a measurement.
{"property": "segregation of a dopant, solute or vacancy to a planar fault", "host": "GaN", "host_structure": "zinc-blende", "fault": "intrinsic stacking fault on (1 1 1)", "guest": "Mg on a site of Ga, at a charge of −1", "series": ["Guests on sites of Ga at the intrinsic stacking fault on (1 1 1) in zinc-blende GaN"], "definition": "A segregation energy is that of the cell with the guest at a site, less that with it at the reference, 10.1 Å from the fault's middle. A negative one means that the fault binds the guest. The cell has a uniform background of opposite charge, and no free carriers. The record is for this charge alone, which needn't be the stable one. The fault is polar: in r²SCAN an electron's potential energy steps by +0.177 eV across it, as the height rises towards the cation face. So a negative guest lies 0.177 eV higher anywhere above the fault, until free carriers screen the step. Its energies are shifted to count from the crystal on the other side, with the repeated cell's own field taken out. Every method takes r²SCAN's step, so they agree more than they otherwise would.", "method": "r²SCAN, with plane waves and PAW, in a fixed periodic cell of 192 sites, in which the faults lie 21 Å apart and the guest 11.0 Å from its images. The learned potential PET-MAD, which knows no charge, relaxed 24 starts, with the guest or its neighbours pushed off each site. r²SCAN relaxed every atom, from each ideal site, shaken and without symmetry. The plane waves faded out smoothly about a cutoff of 510 eV, with Gaussian smearing of 0.01 eV, and energies are taken to zero width. The k-mesh was 2×2×1, shifted off Γ. The DFT code's search for lower electronic states ran on each final structure, and included magnetic ones. HSE06 and PBEsol repeated the main sites as single points on r²SCAN's structures, at 480 and 480 eV. The structures were scaled by 1.000 for PBEsol, which brings the pure host to that functional's own volume. There is no spin–orbit coupling, and no vibration or temperature. Neighbours are listed out to 2.38 Å, or to 1.22 times the nearest one's distance if that is more.", "known_errors": "No segregation energy has been checked against a measurement. Wider or longer cells moved ten guests' energies by 0.003 eV (3%) on average, and at most by 0.019. A search with about three times the starts, and harder shakes, changed one of 32 cases drawn at random by over 0.01 eV: an interstitial H, by 0.08. None of those guests had a lone pair.", "segregation_energy_on_the_site_nearest_the_fault's_middle_eV": {"r2SCAN": 0.045, "HSE06": 0.049, "PBEsol": 0.047}, "agreement": "The methods agree on the sign. They span 0.004, or 9% of their mean size.", "lowest_site_near_the_fault": {"height_ang": -4.87, "segregation_energy_eV": {"r2SCAN": -0.008, "HSE06": -0.014, "PBEsol": -0.005}}, "sites": [{"height_ang": 0.32, "segregation_energy_eV": {"r2SCAN": 0.045, "HSE06": 0.049, "PBEsol": 0.047}, "r2SCAN": {"without_the_guest": {"stacking": "hexagonal", "neighbours_ang": "4 N at 1.947", "bader_charge_e": 1.67}, "neighbours_ang": "3 N at 2.033, 1 N at 2.042", "move_off_the_site_ang": 0.02, "bader_charge_e": 1.7, "gap_on_a_mesh_that_misses_the_band_edges_eV": 2.83}}, {"height_ang": -2.27, "segregation_energy_eV": {"r2SCAN": 0.001, "HSE06": -0.003, "PBEsol": 0.003}, "r2SCAN": {"without_the_guest": {"stacking": "hexagonal", "neighbours_ang": "4 N at 1.948", "bader_charge_e": 1.66}, "neighbours_ang": "4 N at 2.033", "move_off_the_site_ang": 0.0, "bader_charge_e": 1.69, "gap_on_a_mesh_that_misses_the_band_edges_eV": 2.89}}, {"height_ang": 2.92, "segregation_energy_eV": {"r2SCAN": 0.126}, "r2SCAN": {"without_the_guest": {"stacking": "cubic", "neighbours_ang": "4 N at 1.947", "bader_charge_e": 1.66}, "neighbours_ang": "3 N at 2.033, 1 N at 2.045", "move_off_the_site_ang": 0.02, "bader_charge_e": 1.7, "gap_on_a_mesh_that_misses_the_band_edges_eV": 2.79}}, {"height_ang": -4.87, "segregation_energy_eV": {"r2SCAN": -0.008, "HSE06": -0.014, "PBEsol": -0.005}, "r2SCAN": {"without_the_guest": {"stacking": "cubic", "neighbours_ang": "4 N at 1.948", "bader_charge_e": 1.66}, "neighbours_ang": "3 N at 2.031, 1 N at 2.039", "move_off_the_site_ang": 0.0, "bader_charge_e": 1.69, "gap_on_a_mesh_that_misses_the_band_edges_eV": 2.94}}, {"height_ang": 8.11, "segregation_energy_eV": {"r2SCAN": 0.177}, "r2SCAN": {"without_the_guest": {"stacking": "cubic", "neighbours_ang": "4 N at 1.948", "bader_charge_e": 1.66}, "neighbours_ang": "3 N at 2.031, 1 N at 2.037", "move_off_the_site_ang": 0.0, "bader_charge_e": 1.69, "gap_on_a_mesh_that_misses_the_band_edges_eV": 2.85}}, {"height_ang": -10.06, "role": "the reference", "stands_at_eV": 0.0, "r2SCAN": {"without_the_guest": {"stacking": "cubic", "neighbours_ang": "4 N at 1.948", "bader_charge_e": 1.66}, "neighbours_ang": "3 N at 2.031, 1 N at 2.038", "move_off_the_site_ang": 0.0, "bader_charge_e": 1.69, "gap_on_a_mesh_that_misses_the_band_edges_eV": 2.92}}], "clean_fault_r2SCAN": {"energy_mJ_per_m2": -52.3, "expansion_along_the_normal_ang": -0.007, "volume_for_each_site_ang3": 11.38}, "perfect_crystal_r2SCAN": {"space_group": "F-43m (216)", "unstrained_cell_to_which_the_indices_refer": {"a_ang": 4.499, "b_ang": 4.499, "c_ang": 4.499, "alpha": 90.0, "beta": 90.0, "gamma": 90.0}, "bulk_modulus_at_fixed_shape_and_sites_GPa": 196, "unstrained_gap_eV": 2.18}, "structures_r2SCAN": {"about": "The atoms are those nearest the guest, in Å from it, with z along the fault's normal.", "cell_ang": [[9.543, -5.51, 0.0], [0.0, 11.019, 0.0], [0.0, 0.0, 20.771]], "at_a_height_of_0.32_ang": ["Mg 0.000 0.000 0.000", "N -1.666 -0.962 -0.659", "N 0.000 1.924 -0.659", "N 1.666 -0.962 -0.659", "N 0.000 0.000 2.042", "Ga -1.601 -0.924 -2.562", "Ga 0.000 1.848 -2.562", "Ga 1.601 -0.924 -2.562", "Ga 1.576 2.760 0.007", "Ga 3.178 -0.015 0.007", "Ga -1.602 -2.745 0.007", "Ga 1.602 -2.745 0.007", "Ga -3.178 -0.015 0.007", "Ga -1.576 2.760 0.007", "Ga -1.576 -0.910 2.608", "Ga 0.000 1.820 2.608", "Ga 1.576 -0.910 2.608", "N 0.000 0.000 -3.221"], "at_the_reference": ["Mg 0.000 0.000 0.000", "N 1.659 0.957 -0.678", "N 0.000 -1.915 -0.678", "N -1.658 0.957 -0.678", "N 0.000 0.000 2.038", "Ga -1.578 -0.911 2.599", "Ga 1.578 -0.911 2.600", "Ga 0.000 1.822 2.599", "Ga 1.601 2.743 -0.012", "Ga 3.176 0.014 -0.012", "Ga -1.575 -2.758 -0.012", "Ga 0.000 -1.848 -2.584", "Ga 1.576 -2.758 -0.012", "Ga -3.176 0.014 -0.012", "Ga -1.600 0.924 -2.584", "Ga -1.600 2.743 -0.012", "Ga 1.600 0.924 -2.584"]}, "run_times": ["r²SCAN relaxation of the perfect crystal, in the DFT code (2 atoms): 8 s on 8 vCPUs (AMD EPYC).", "r²SCAN relaxation of a fault, with single points of it and of the perfect crystal, in the DFT code, 2 runs (16 to 34 atoms): 32 to 112 s each on 16 vCPUs (AMD EPYC).", "a search of a guest's sites and forms on the learned potential PET-MAD (192 atoms): 137 s on 16 vCPUs (AMD EPYC).", "r²SCAN runs of the wide cell without a guest, in the DFT code, 2 runs (192 atoms): 34 to 72 s each on 16 vCPUs (AMD EPYC, Intel Xeon).", "r²SCAN relaxation and single point of a guest at one site, in the DFT code, 6 runs (192 atoms): 193 to 536 s each on 16 vCPUs (AMD EPYC, Intel Xeon, Intel Xeon 6975P-C).", "HSE06 single points on r²SCAN's structures, in the DFT code (192 atoms): 73 s on one H100.", "PBEsol search for the perfect crystal's volume, in the DFT code (2 atoms): 4 s on 8 vCPUs (AMD EPYC).", "PBEsol single points on r²SCAN's structures, in the DFT code, 4 runs (192 atoms): 122 to 347 s each on 16 vCPUs (AMD EPYC, AMD EPYC 9755, Intel Xeon)."]}